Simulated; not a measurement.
{"film": "amorphous In–Ga–Zn oxide (In:Ga:Zn = 2:3:1)", "defect": "one F in place of an O", "series": "F atoms in place of O in amorphous In–Ga–Zn oxide (In:Ga:Zn = 2:3:1), from site to site", "method": "Plane-wave PAW DFT in our DFT code, at the one k-point (¼, ¼, ¼) and at the film's own fixed lattice. r²SCAN found the structures, with the middle of a smooth cutoff at 330 eV in the searches and then at 540 eV. HSE06, DD-PBE0 and HISS are single points at those structures, at 510 eV. DD-PBE0 has 1/ε∞ = 0.282 of exact exchange, by the film's calculated ε∞, and HISS is a double range-separated hybrid. An even number of electrons was relaxed without spin, and then tested for a lower magnetic state in r²SCAN, but not in the hybrids. \"HSE06, relaxed\" is no single point, but has each structure converged again in HSE06. At each charge DFT relaxed starting structures about the site. Where a first round of those gave a form of the wanted sort, with an even number of electrons, a learned potential proposed more. The lowest form of that sort was taken, which needn't be the lowest in the cell. Where hops were searched, it then settled, step by step, into any lower minimum that it reaches with its charge kept, either over less than 0.2 eV or, if that minimum is no hop away, by a way no higher than its lowest hop. The film wasn't annealed about it. At +1 it's the ion F⁻ at the chosen O's site, or within 2.5 Å of it. At −1, r²SCAN searched for a form that traps two further electrons on metals, of which one lies within 4.2 Å of that site or of the ion. Where there is none, or the level (+1/−1) lies over the conduction edge, it's a shallow donor as far as this search shows, and any such trap is at most metastable. Its starts had the ion at or beside its site, so that form and level are for an ion that has had no time to diffuse away. Parting into a neutral vacancy and a distant ion is often lower, and is estimated apart, where both were calculated. That adds the vacancy's formation energy to that of the added ion that is its cell's lowest in r²SCAN, with no interaction or barrier. Charge 0 wasn't searched, since all three traps of one electron that we tested gave it to the band in a larger cell. A hop moves the defect by over 1.5 Å, or changes which anions are bonded to each other. It keeps its charge all the way, and in r²SCAN has a barrier back of at least 0.15 eV. Ways on which the charge leaves for a band weren't aimed at, and don't count. A move of under 2.5 Å counts only if the ion both loses a metal and gains one. Changing places with an O was hardly searched. A hop may only cross the void that it's in, and leaving that can take several times as much, so the lowest doesn't show how mobile it is. Its hops were aimed at places between the film's atoms. Most leave its own site vacant, though an O may move in. Those by way of a second vacancy, which may be far lower, weren't searched. A hop's barrier is r²SCAN's highest saddle over the start, with no zero-point energy or correction for images. Where it has several, those within 0.1 eV of that one were tested too, and some lower ones, as where its prefactor is large. Its rate adds the waiting time over any of them that lengthens the wait by a quarter or more in some method. An untested one may still be the slowest. A rate is along that one way, and counts no time in any minimum but the start. A hop's end may fall further. A single hop may be undone, so these aren't the activation energies of diffusion. Climbing-image nudged elastic bands (NEBs) ran towards the likeliest neighbouring minima. A saddle was sought at each hump, and any that converged was relaxed down both sides, until saddles, or NEBs with no hump, joined the two ends, or a few rounds had run. The lowest hops found are given, with each sort of end in turn. Rates are from harmonic transition-state theory with quantum modes and no thermal expansion, times Skodje and Truhlar's tunnelling factor for a parabolic barrier. A prefactor is one saddle's rate divided by exp(−barrier/kT), so it includes the zero-point energy, which the barrier leaves out. Every method's rate has r²SCAN's prefactor, in which any other mode within 15 cm⁻¹ of zero counts as 15. The modes are the whole cell's, at the lower cutoff. Structures and charges are r²SCAN's. A way that was still unjoined after a few rounds of NEBs was dropped, unless those put it under every joined hop, in which case more were run. In, Ga and Zn count as bonded to O, F or N within 2.65, 2.35 and 2.5 Å, and to Cl within 0.35 more. Two anions are bonded within 2.1 Å, or 2.3 with Cl. A metal's count of O leaves out an added O₂. Its bond to O is broken or made if it passes that length by 0.15 Å on both sides.", "film's_making": "The film is modelled by 8 cubic, periodic and stoichiometric cells of 174 atoms, with no surface and no hydrogen of their own. A learned potential cooled each from a melt, at 10 K/ps from 1,900 to 700 K, at no pressure. r²SCAN relaxed the cells to zero pressure, though a cube keeps a shear stress of about 1 GPa, and aged them: it put a vacancy (neutral, and +2) or a proton at each O, or a hydride beside each metal atom, relaxed, undid that and relaxed again, and kept any form that was over 0.04 eV lower with no O–O or metal–metal bond. A wider search can still find lower ones. A sputtered or ALD film isn't made so, and its structure may differ.", "known_errors": "At 14 sites of seven such defects in two compositions, r²SCAN's search was repeated with about twice the starts and paths. Two, of F and Cl in an O's place, found lower starts and hadn't ended. Of the others' 14 lowest barriers, eight stayed within 0.05 eV, and six fell, by 3 to 23%, so a lower hop is often missed. Converged again in cells four times as large, in r²SCAN at the lower cutoff, 13 barriers moved by 0.06 eV (root mean square; 4% of their mean), and one of them by about 20%. Another, which moves 26 atoms, didn't converge there. At the same structures, 94 r²SCAN barriers, none of them O₂'s, differed in VASP by 0.05 eV (root mean square; 4% of their mean), and the oxide ion's by 9%. Against the RPA at the same structures, 131 barriers of F, Cl, N₂ and the oxide ion differed by 8% in r²SCAN, 4% in HSE06, 5% in DD-PBE0 and 14% in HISS (root mean squares, over their mean of 1.3 eV). These defects' prefactors weren't tested, and nor was the harmonic approximation.", "lab_check": "We know of no measured barrier or rate that is surely this defect's, so these values are unchecked.", "cell": {"atoms": "In24 Ga36 Zn12 O102", "side_Å": 12.98, "film's_density_g/cm³": 5.81}, "site": "cell 7, site 93 (In3), an O that was chosen at random, apart from its cell's others", "charges": [{"charge": "+1", "start": {"it_is": "a fluoride ion", "its_anions": [{"atom": "F", "its_metals_(and_how_many_O_each_has)": "In at 2.21 Å (5 O), In at 2.27 Å (4 O), In at 2.27 Å (4 O)", "Bader_charge_e": -0.79}]}, "search": "18 relaxations at neighbouring places, 10 NEBs and 9 saddles, some of which may be the same", "hops": [{"hop": "F moves to another place", "its_move_Å": 4.53, "its_metals": {"kept": "In", "lost": "In2", "gained": "InZn"}, "from_its_site_at_the_start_and_the_end_Å": [0.2, 4.6], "an_O_ends_within_1_Å_of_where_it_was": false, "saddles_on_the_way": 1, "film's_change": {"furthest_move": "F by 4.53 Å", "move_over_0.5_Å": "1 F and 2 O", "bonds_broken": "1 Zn–O"}, "saddle": {"its_unstable_mode_moves_most": "F", "its_anions": [{"atom": "F", "its_metals_(and_how_many_O_each_has)": "In at 2.08 Å (5 O), In at 2.10 Å (4 O)", "Bader_charge_e": -0.8}], "atoms_within_3.5_Å_of_the_moving_F_xyz": "F 0.00 0.00 0.00; In 1.22 -1.55 0.66; In -0.76 1.88 -0.52; O -1.10 0.54 -2.06; O -0.59 1.79 1.53; O -0.19 -2.27 -0.86; O 2.34 0.33 0.68; O -0.04 -1.22 2.47; Zn 2.27 0.39 -1.58; Zn -1.54 0.27 2.51; In -1.91 -1.41 -1.77; In 1.50 1.66 2.07; O 2.41 -1.60 -1.20; O -2.41 -1.39 1.85", "imaginary_wavenumber_cm⁻¹": 132}, "end": {"it_is": "a fluoride ion", "its_anions": [{"atom": "F", "its_metals_(and_how_many_O_each_has)": "Zn at 1.99 Å (3 O), In at 2.16 Å (4 O), In at 2.61 Å (5 O)", "Bader_charge_e": -0.8}]}, "end_over_the_start_eV": {"r²SCAN": 1.21, "HSE06": 1.22, "DD-PBE0": 1.21, "HISS": 1.18, "HSE06, relaxed": 1.22}, "barrier_eV": {"r²SCAN": 2.61, "HSE06": 2.62, "DD-PBE0": 2.62, "HISS": 2.64, "HSE06, relaxed": 2.62}, "barrier's_range_across_methods": {"eV": 0.03, "percent_of_their_mean": 1}, "zero-point_change_eV": 0.03, "rates": {"100 °C": {"prefactor_THz": 1.4, "log10_of_the_rate_per_second": {"r²SCAN": -23.1, "HSE06": -23.2, "DD-PBE0": -23.2, "HISS": -23.6, "HSE06, relaxed": -23.3}, "range_in_decades": 0.4}, "250 °C": {"prefactor_THz": 1.6, "log10_of_the_rate_per_second": {"r²SCAN": -12.9, "HSE06": -13.0, "DD-PBE0": -13.0, "HISS": -13.2, "HSE06, relaxed": -13.0}, "range_in_decades": 0.3}, "400 °C": {"prefactor_THz": 1.8, "log10_of_the_rate_per_second": {"r²SCAN": -7.3, "HSE06": -7.4, "DD-PBE0": -7.3, "HISS": -7.5, "HSE06, relaxed": -7.4}, "range_in_decades": 0.2}}}], "barriers_of_the_other_hops_that_were_found,_in_r²SCAN_at_the_lower_cutoff_eV": [2.68, 2.94]}], "note_on_the_runs": "A run of rough relaxations has up to four, with the time of all and the steps of the longest.", "run_times": ["rough r²SCAN relaxations of a search, in our DFT code, 5 runs (174 atoms): 326 to 1,232 s each on 4 vCPUs (AMD EPYC, AMD EPYC 9755, Intel Xeon).", "rough r²SCAN bands, with their saddles and descents, in our DFT code, 10 runs (174 atoms): 348 to 3,626 s each on 4 vCPUs (AMD EPYC, AMD EPYC 9755, Intel Xeon).", "r²SCAN saddle search and single point, in our DFT code (174 atoms): 330 s on 8 vCPUs (AMD EPYC).", "single points in HSE06, DD-PBE0, HISS, with the search for lower states, in our DFT code, 2 runs (174 atoms): 51 to 67 s each on one H100.", "HSE06 saddle search and single point, in our DFT code (174 atoms): 34 s on one H100.", "r²SCAN relaxation and single point, in our DFT code (174 atoms): 205 s on 8 vCPUs (AMD EPYC).", "HSE06 relaxation and single point, in our DFT code (174 atoms): 29 s on one H100.", "the whole cell's rough r²SCAN force constants, by finite differences, in our DFT code, 2 runs (174 atoms): 251 to 317 s each on one H100."]}